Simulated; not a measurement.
{"subject": "Diffusion of H as an interstitial along the coincidence interface of tetragonal MoSi2(110) with Si-terminated 3C-SiC(111)", "series": ["Interstitials diffusing along the coincidence interface of tetragonal MoSi2(110) with Si-terminated 3C-SiC(111), in which the moving element changes", "Diffusion of H as an interstitial along interfaces of MoSi2 (C11b), in which the liner or cap changes"], "method": "Plane-wave PAW r²SCAN, at a cutoff of 510 eV, with no spin–orbit coupling, zero-point energy, tunnelling or entropy. The periodic cell has 144 sites and one defect, 9.0 Å from its images. Its size is fixed, as are the atoms at its second interface, 13.5 Å away through the MoSi2 and 10.5 Å on the other side. The perfect crystal's cell has 81 sites, and meshes that are about as dense. The perfect crystal's lowest form was also relaxed in r²SCAN in a cell of 432 sites. That changes its lowest energy by -0.05 eV in r²SCAN, -0.05 eV in PBEsol and -0.05 eV in RPBE, and the segregation energies count from there. The perfect crystal's barriers are still the smaller cell's. A learned potential proposed the defect's forms and the hops between them, some of several atoms at once, from 4.5 Å into the MoSi2, where heights are negative, to 1.0 Å beyond the interface. The guest wasn't tried on the sites of the SiC or inside that, where it may lie lower. An optimiser of ours then relaxed on r²SCAN's forces the forms that might be lowest, and the forms and saddles of the lowest routes, aiming at 0.03 eV/Å, on 6 k-points and with a Gaussian smearing of 0.25 eV. Those runs had no spin. For some lesser hop it found only a path that stays under the route's top, and no saddle. Hops in which atoms pass from site to site in a ring round the cell, or that take an antisite about half its width from the rest of the defect, were left out. Each relaxed hop was traced from end to end, in steps that move no atom by more than about 0.7 Å, so a short one may have no points but its ends and its top. No frequencies were calculated. Each energy is a single point on 35 k-points, with a search for lower electronic states, extrapolated from a smearing of 0.15 eV. There the program solves a few k-points and interpolates to the rest, and the search's trials take a coarser mesh. The other methods are such single points on r²SCAN's deciding structures, on 35 k-points, scaled to their own volume of MoSi2: PBEsol (480 eV, lengths × 0.9978) and RPBE (480 eV, lengths × 1.0101). Lengths, charges and moments are r²SCAN's. A route is a chain of hops that carries H on without end, at least partly along the named direction, and its migration barrier is its highest point over that defect's lowest form. Each migration barrier counts from the lowest state in its own cell, so where the interface binds the mover it can have a higher one than the crystal and still carry more.", "known_errors": "In random cases without a gap, a second search, twice as hard and on another potential, changed the easiest direction's value by 0.03 eV on average (2% of the mean value), and by over 0.1 eV in 4 of 32, and the other direction's by 0.02 eV on average (1% of the mean value), and by over 0.1 eV in 3 of 32. In tests, mostly of metals' grain boundaries, a new search in a cell of about twice the area changed the easiest direction's value by 0.15 eV on average (8% of the mean value), and by over 0.1 eV in 7 of 12, and the other direction's by 0.13 eV on average (6% of the mean value), and by over 0.1 eV in 3 of 11. One ordered boundary or interface at 0 K isn't a real one, which is more disordered and has many routes. In MoSi2 and WSi2 a defect's energy can converge slowly with the cell's size. So a weak binding's sign may differ at a lower coverage. ", "lab_check": "This sort missed its lab check, of activation energies along wires' interfaces. Differences between liners or caps were off by 0.39 eV, or 128% of their measured size. Real liners and caps are often amorphous, and ours are crystals.", "clean_interface": {"method": "r²SCAN", "surface_cells_of_wire_and_partner": [4, 9], "angle_between_their_shortest_lattice_vectors_deg": 0.1, "wire_strain_percent": 0, "partner_principal_strains_percent": [-2.0, -2.3], "wire_thickness_A": 13.5, "partner_thickness_A": 10.5, "wire_atoms_in_a_full_layer": 12, "wire_atoms_added_at_the_interface": 0, "wires_outer_layers": [{"atoms": 12, "spacing_from_the_partners_first_layer_A": 2.42}], "pairs_across_the_interface": {"Mo-C": {"shortest_A": 3.04}, "Mo-Si": {"shortest_A": 2.52, "within_3.18_A": {"pairs_per_nm2": 9.9, "mean_A": 2.78}}, "Si-C": {"shortest_A": 3.09}, "Si-Si": {"shortest_A": 2.34, "within_2.66_A": {"pairs_per_nm2": 2.8, "mean_A": 2.4}}}, "work_of_separation_J_m2": 3.28, "work_of_parting_one_layer_within_the_wire_J_m2": 4.05, "found_by": "learned potentials' searches over translations and the number of the wire's formula units, with the lowest forms relaxed in r²SCAN. The orientation and termination were chosen, and the interface was kept sharp."}, "in_the_perfect_crystal": [{"defect": "H as an interstitial", "searched": {"PET-MAD": {"starts": 34, "forms": 4, "paths": 106}, "r²SCAN": {"forms": 1, "paths": 2, "further_tops_looked_at": 9}}, "forms": [{"form": "A", "H": {"neighbours_A": {"Si": [1.8, 1.8], "Mo": [1.84, 1.84]}, "next_atom_beyond_those_A": 2.38, "Voronoi_volume_A3": 7.6, "Bader_charge_e": -0.62}, "over_the_lowest_form_eV": {"r²SCAN": 0.0}}], "main_hops": [{"hop": 1, "between_forms": ["A", "A"], "atoms_that_move_A": [["H", 3.2]], "H_at_the_top": {"neighbours_A": {"Si": [1.63, 1.63], "Mo": [1.71]}, "next_atom_beyond_those_A": 2.46, "Voronoi_volume_A3": 8.3, "Bader_charge_e": -0.8}, "top_over_its_two_ends_eV": {"r²SCAN": [0.36, 0.36]}, "top_over_the_lowest_form_eV": {"r²SCAN": 0.36}}], "lowest_route_in_any_direction": {"hops_in_a_repeat": 1, "repeat_A": 3.2, "highest_hop": 1, "migration_barrier_eV": {"r²SCAN": 0.36, "PBEsol": 0.42, "RPBE": 0.36}}}], "at_the_interface": [{"defect": "H as an interstitial", "searched": {"PET-MAD": {"starts": 224, "forms": 66, "paths": 345}, "r²SCAN": {"forms": 8, "paths": 5, "further_tops_looked_at": 16}}, "forms": [{"form": "A", "H": {"height_A": -0.17, "neighbours_A": {"Mo": [1.72], "Si": [1.89, 1.99]}, "next_atom_beyond_those_A": 2.31, "Voronoi_volume_A3": 9.0, "Bader_charge_e": -0.47}, "over_the_lowest_form_eV": {"r²SCAN": 0.0}}, {"form": "B", "H": {"height_A": -0.21, "neighbours_A": {"Mo": [1.73], "Si": [1.81, 1.83]}, "next_atom_beyond_those_A": 2.4, "Voronoi_volume_A3": 8.9, "Bader_charge_e": -0.55}, "over_the_lowest_form_eV": {"r²SCAN": 0.12}}, {"form": "C", "H": {"height_A": -0.1, "neighbours_A": {"Si": [1.73, 1.88], "Mo": [1.74]}, "next_atom_beyond_those_A": 2.27, "Voronoi_volume_A3": 8.7, "Bader_charge_e": -0.52}, "over_the_lowest_form_eV": {"r²SCAN": 0.4}}, {"form": "D", "H": {"height_A": -0.13, "neighbours_A": {"Si": [1.72, 1.81], "Mo": [1.8]}, "next_atom_beyond_those_A": 2.45, "Voronoi_volume_A3": 9.1, "Bader_charge_e": -0.7}, "over_the_lowest_form_eV": {"r²SCAN": 0.41}}, {"form": "E", "H": {"height_A": -0.2, "neighbours_A": {"Mo": [1.72], "Si": [1.72]}, "next_atom_beyond_those_A": 2.03, "Voronoi_volume_A3": 8.8, "Bader_charge_e": -0.56}, "over_the_lowest_form_eV": {"r²SCAN": 0.45}}, {"form": "F", "H": {"height_A": -0.07, "neighbours_A": {"Si": [1.71, 1.98], "Mo": [1.78]}, "next_atom_beyond_those_A": 2.28, "Voronoi_volume_A3": 8.6, "Bader_charge_e": -0.53}, "over_the_lowest_form_eV": {"r²SCAN": 0.52}}, {"form": "G", "H": {"height_A": -0.04, "neighbours_A": {"Si": [1.66, 1.72], "Mo": [1.98]}, "next_atom_beyond_those_A": 2.43, "Voronoi_volume_A3": 10.2, "Bader_charge_e": -0.74}, "over_the_lowest_form_eV": {"r²SCAN": 0.58}}], "main_hops": [{"hop": 1, "between_forms": ["G", "D"], "atoms_that_move_A": [["H", 1.59]], "H_at_the_top": {"height_A": -0.04, "neighbours_A": {"Si": [1.66, 1.72], "Mo": [1.98]}, "next_atom_beyond_those_A": 2.43, "Voronoi_volume_A3": 10.2, "Bader_charge_e": -0.74}, "top": "Its higher end, as no barrier was found between the two.", "top_over_its_two_ends_eV": {"r²SCAN": [0.0, 0.16]}, "top_over_the_lowest_form_eV": {"r²SCAN": 0.58}}, {"hop": 2, "between_forms": ["F", "D"], "atoms_that_move_A": [["H", 2.43]], "H_at_the_top": {"height_A": 0.01, "neighbours_A": {"Mo": [1.73], "Si": [1.76]}, "next_atom_beyond_those_A": 2.09, "Voronoi_volume_A3": 8.7, "Bader_charge_e": -0.56}, "top_over_its_two_ends_eV": {"r²SCAN": [0.11, 0.21]}, "top_over_the_lowest_form_eV": {"r²SCAN": 0.63}}, {"hop": 3, "between_forms": ["E", "G"], "atoms_that_move_A": [["H", 2.06]], "H_at_the_top": {"height_A": 0.06, "neighbours_A": {"Si": [1.55, 1.64]}, "next_atom_beyond_those_A": 2.2, "Voronoi_volume_A3": 9.6, "Bader_charge_e": -0.89}, "top_over_its_two_ends_eV": {"r²SCAN": [0.42, 0.3]}, "top_over_the_lowest_form_eV": {"r²SCAN": 0.88}}, {"hop": 4, "between_forms": ["F", "C"], "atoms_that_move_A": [["H", 2.14]], "H_at_the_top": {"height_A": 0.09, "neighbours_A": {"Si": [1.52, 1.53]}, "next_atom_beyond_those_A": 2.23, "Voronoi_volume_A3": 10.2, "Bader_charge_e": -0.86}, "top_over_its_two_ends_eV": {"r²SCAN": [0.48, 0.6]}, "top_over_the_lowest_form_eV": {"r²SCAN": 1.0}}], "lowest_route_along_[-111]": {"hops_in_a_repeat": 5, "repeat_A": {"[-111]": 4.54, "the normal to [-111]": 7.84}, "highest_hop": 4, "migration_barrier_eV": {"r²SCAN": 1.0, "PBEsol": 1.1, "RPBE": 1.0}}, "lowest_route_along_the_normal_to_[-111]": {"hops_in_a_repeat": 5, "repeat_A": {"[-111]": 4.54, "the normal to [-111]": 7.84}, "highest_hop": 4, "migration_barrier_eV": {"r²SCAN": 1.0, "PBEsol": 1.1, "RPBE": 1.0}}}], "result": {"in the perfect crystal": {"migration_barrier_eV": {"r²SCAN": 0.36, "PBEsol": 0.42, "RPBE": 0.36}}, "along [-111]": {"migration_barrier_eV": {"r²SCAN": 1.0, "PBEsol": 1.1, "RPBE": 1.0}}, "along the normal to [-111]": {"migration_barrier_eV": {"r²SCAN": 1.0, "PBEsol": 1.1, "RPBE": 1.0}}, "segregation_energy_eV_negative_if_bound": {"r²SCAN": -1.25, "PBEsol": -1.17, "RPBE": -1.16}, "easiest_top_over_the_lowest_state_in_the_perfect_crystal_eV": {"r²SCAN": -0.25, "PBEsol": -0.06, "RPBE": -0.16}, "easiest_direction_less_the_perfect_crystal_eV": {"r²SCAN": 0.64, "PBEsol": 0.68, "RPBE": 0.64}, "agreement": "The methods agree on the sign. In r²SCAN, PBEsol and RPBE the migration barrier is higher along the interface. They span 0.04 eV, or 6% of the largest.", "with_the_segregation_energy_counted": {"about": "That difference plus the segregation energy is the change in the activation energy of the flux that this defect carries, while it's dilute and in equilibrium with the perfect crystal. A strongly bound one soon fills its sites, and then gains less. Another defect may carry more.", "easiest_direction_less_the_perfect_crystal_eV": {"r²SCAN": -0.61, "PBEsol": -0.49, "RPBE": -0.52}, "agreement": "The methods agree on the sign. In r²SCAN, PBEsol and RPBE that flux has a lower activation energy along the interface. They span 0.12 eV, or 20% of the largest."}, "log10_rates": {"about": "The common logarithm of (kT/h) exp(−E/kT), per second, with that migration barrier as E. The prefactor is assumed, and entropies and correlation are left out, so it may be off by a few powers of ten. It's for a defect that is already there.", "at_100_C": {"easiest direction": {"r²SCAN": -0.6, "PBEsol": -2.0, "RPBE": -0.6, "spread": 1.4}, "perfect crystal": {"r²SCAN": 8.0, "PBEsol": 7.2, "RPBE": 8.0, "spread": 0.8}}, "at_400_C": {"easiest direction": {"r²SCAN": 5.7, "PBEsol": 4.9, "RPBE": 5.7, "spread": 0.8}, "perfect crystal": {"r²SCAN": 10.5, "PBEsol": 10.0, "RPBE": 10.5, "spread": 0.5}}}}, "structures": {"of": "H as an interstitial, at the interface, relaxed in r²SCAN", "cell_A": [[9.0347, 0.0, 0.0], [4.4959, 7.8367, 0.0], [-0.4958, 0.0552, 24.0466]], "interface_at_z_A": 12.02, "symbols": "Mo Si Si Mo Si Si Mo Si Si Mo Si Si Si Si Si Si Si Si Si Si Si C C C C C C C C C Mo Si Si Mo Si Si Mo Si Si Mo Si Si Mo Si Si Mo Si Si Mo Si Si Mo Si Si Mo Si Si Mo Si Si Mo Si Si Mo Si Si Mo Si Si Mo Si Si Mo Si Si Mo Si Si Mo Si Si Mo Si Si Mo Si Si Mo Si Si Si Si Si Si Si Si Si Si Si C C C C C C C C C Si Si Si Si Si Si Si Si Si C C C C C C C C C Si Si Si Si Si Si Si Si Si C C C C C C C C C H", "lowest_form_A": [[0.6, 0.37, 23.58], [2.88, 1.68, 23.28], [9.58, 2.96, 23.5], [5.13, 0.35, 23.55], [7.33, 1.66, 23.64], [5.14, 2.99, 23.62], [2.84, 4.3, 23.55], [5.07, 5.56, 23.64], [11.91, 6.91, 23.2], [7.38, 4.29, 23.73], [9.64, 5.6, 23.67], [7.32, 6.86, 23.5], [4.45, 2.6, 20.82], [7.48, 7.83, 20.81], [5.95, 5.2, 20.93], [1.46, 2.62, 20.82], [4.48, 7.85, 20.84], [2.94, 5.21, 20.77], [7.46, 2.6, 20.94], [10.46, 7.82, 20.77], [8.96, 5.22, 20.91], [2.94, 1.72, 21.39], [5.98, 6.99, 21.56], [4.38, 4.33, 21.5], [9.02, 1.74, 21.56], [11.99, 6.96, 21.32], [10.52, 4.35, 21.49], [5.92, 1.68, 21.5], [8.99, 6.99, 21.49], [7.46, 4.34, 21.49], [6.72, 6.19, 1.81], [8.99, 7.51, 1.73], [2.2, 0.96, 1.7], [11.25, 6.19, 1.81], [4.48, 7.51, 1.71], [6.72, 0.93, 1.77], [4.47, 2.27, 1.78], [6.74, 3.58, 1.82], [4.43, 4.88, 1.77], [8.99, 2.27, 1.81], [2.23, 3.58, 1.73], [8.98, 4.88, 1.82], [7.86, 4.24, 4.07], [10.13, 5.55, 4.02], [7.84, 6.84, 4.02], [3.34, 4.23, 4.04], [5.6, 5.55, 4.02], [12.36, 6.84, 4.03], [5.61, 0.32, 4.04], [7.88, 1.63, 4.03], [5.58, 2.92, 4.02], [1.09, 0.31, 4.04], [3.35, 1.62, 4.01], [10.11, 2.92, 4.03], [8.99, 2.28, 6.3], [2.22, 3.59, 6.29], [8.98, 4.88, 6.31], [4.47, 2.28, 6.28], [6.74, 3.59, 6.3], [4.45, 4.88, 6.29], [11.24, 6.2, 6.29], [4.47, 7.5, 6.29], [6.73, 0.97, 6.28], [6.72, 6.19, 6.3], [8.99, 7.5, 6.28], [2.2, 0.96, 6.28], [1.07, 0.32, 8.56], [3.33, 1.63, 8.5], [10.1, 2.92, 8.62], [5.61, 0.33, 8.52], [7.88, 1.64, 8.56], [5.61, 2.94, 8.52], [3.32, 4.24, 8.52], [5.6, 5.55, 8.56], [12.36, 6.84, 8.58], [7.87, 4.24, 8.59], [10.13, 5.55, 8.6], [7.83, 6.84, 8.53], [6.72, 6.21, 10.78], [8.98, 7.44, 10.68], [2.21, 0.97, 10.74], [11.25, 6.21, 10.76], [4.48, 7.46, 10.93], [6.74, 0.97, 10.73], [4.47, 2.29, 10.63], [6.7, 3.6, 10.85], [4.46, 4.89, 10.75], [9.01, 2.26, 10.9], [2.25, 3.59, 10.85], [8.99, 4.89, 10.99], [8.98, 5.17, 13.3], [7.51, 2.63, 13.27], [10.52, 7.76, 13.22], [6.02, 5.26, 13.22], [4.46, 2.58, 13.15], [7.4, 7.73, 13.21], [2.92, 5.24, 13.2], [1.41, 2.61, 13.25], [4.46, 7.84, 13.34], [7.47, 4.34, 13.96], [5.99, 1.71, 13.83], [8.97, 6.94, 13.85], [4.47, 4.35, 13.8], [2.94, 1.7, 13.8], [5.93, 6.96, 13.99], [10.49, 4.33, 13.93], [8.98, 1.74, 13.98], [12.0, 6.95, 13.94], [8.96, 6.95, 15.77], [7.47, 4.34, 15.82], [5.98, 1.73, 15.75], [5.95, 6.96, 15.84], [4.47, 4.34, 15.74], [2.95, 1.72, 15.73], [11.99, 6.96, 15.82], [10.48, 4.33, 15.8], [8.98, 1.74, 15.85], [7.47, 6.08, 16.45], [5.96, 3.46, 16.42], [4.46, 0.86, 16.37], [4.45, 6.07, 16.44], [2.97, 3.46, 16.38], [1.46, 0.87, 16.44], [10.47, 6.08, 16.41], [8.97, 3.48, 16.47], [7.48, 0.86, 16.44], [4.46, 0.86, 18.27], [7.46, 6.07, 18.35], [5.96, 3.47, 18.34], [1.46, 0.87, 18.31], [4.45, 6.08, 18.32], [2.96, 3.46, 18.28], [7.48, 0.86, 18.33], [10.46, 6.08, 18.3], [8.96, 3.48, 18.36], [7.46, 7.82, 18.94], [5.94, 5.21, 19.0], [4.46, 2.6, 18.93], [4.46, 7.83, 18.95], [2.94, 5.2, 18.9], [1.44, 2.61, 18.94], [10.46, 7.82, 18.9], [8.98, 5.22, 19.0], [7.46, 2.58, 19.01], [9.06, 8.92, 11.86]], "top_of_the_easiest_route_A": [[0.6, 0.37, 23.58], [2.88, 1.68, 23.28], [9.58, 2.96, 23.5], [5.13, 0.35, 23.55], [7.33, 1.66, 23.64], [5.14, 2.99, 23.62], [2.84, 4.3, 23.55], [5.07, 5.56, 23.64], [11.91, 6.91, 23.2], [7.38, 4.29, 23.73], [9.64, 5.6, 23.67], [7.32, 6.86, 23.5], [4.45, 2.6, 20.82], [7.48, 7.83, 20.81], [5.95, 5.2, 20.93], [1.46, 2.62, 20.82], [4.48, 7.85, 20.84], [2.94, 5.21, 20.77], [7.46, 2.6, 20.94], [10.46, 7.82, 20.77], [8.96, 5.22, 20.91], [2.94, 1.72, 21.39], [5.98, 6.99, 21.56], [4.38, 4.33, 21.5], [9.02, 1.74, 21.56], [11.99, 6.96, 21.32], [10.52, 4.35, 21.49], [5.92, 1.68, 21.5], [8.99, 6.99, 21.49], [7.46, 4.34, 21.49], [6.72, 6.19, 1.8], [8.99, 7.52, 1.73], [2.2, 0.96, 1.7], [11.25, 6.2, 1.8], [4.48, 7.51, 1.7], [6.72, 0.94, 1.76], [4.47, 2.27, 1.77], [6.74, 3.58, 1.82], [4.43, 4.89, 1.76], [9.0, 2.27, 1.8], [2.23, 3.58, 1.73], [8.99, 4.89, 1.82], [7.86, 4.24, 4.05], [10.13, 5.56, 4.01], [7.84, 6.85, 4.02], [3.34, 4.23, 4.03], [5.6, 5.55, 4.02], [12.36, 6.85, 4.02], [5.61, 0.32, 4.03], [7.88, 1.63, 4.02], [5.58, 2.92, 4.01], [1.09, 0.32, 4.03], [3.35, 1.63, 4.0], [10.11, 2.92, 4.02], [8.99, 2.28, 6.29], [2.22, 3.59, 6.28], [8.98, 4.89, 6.29], [4.47, 2.28, 6.27], [6.74, 3.6, 6.28], [4.45, 4.89, 6.28], [11.24, 6.21, 6.27], [4.47, 7.51, 6.28], [6.73, 0.97, 6.28], [6.72, 6.2, 6.29], [8.98, 7.51, 6.27], [2.2, 0.97, 6.28], [1.07, 0.33, 8.55], [3.34, 1.63, 8.5], [10.1, 2.92, 8.59], [5.62, 0.33, 8.5], [7.88, 1.64, 8.56], [5.6, 2.94, 8.52], [3.33, 4.25, 8.5], [5.6, 5.56, 8.55], [12.37, 6.86, 8.58], [7.87, 4.24, 8.55], [10.16, 5.58, 8.51], [7.84, 6.86, 8.54], [6.71, 6.22, 10.77], [8.98, 7.54, 10.75], [2.24, 0.97, 10.76], [11.25, 6.2, 10.74], [4.48, 7.48, 10.94], [6.69, 0.98, 10.75], [4.47, 2.31, 10.61], [6.69, 3.6, 10.84], [4.46, 4.9, 10.73], [9.01, 2.28, 10.87], [2.25, 3.59, 10.83], [9.06, 4.96, 10.68], [8.99, 5.19, 13.52], [7.52, 2.62, 13.27], [10.51, 7.78, 13.19], [6.02, 5.26, 13.22], [4.46, 2.57, 13.12], [7.39, 7.74, 13.19], [2.92, 5.25, 13.18], [1.4, 2.59, 13.24], [4.46, 7.83, 13.34], [7.46, 4.34, 14.0], [5.99, 1.72, 13.83], [8.96, 6.96, 13.87], [4.47, 4.34, 13.79], [2.94, 1.69, 13.8], [5.94, 6.96, 13.99], [10.51, 4.32, 13.94], [8.98, 1.72, 13.99], [11.99, 6.96, 13.94], [8.96, 6.96, 15.8], [7.46, 4.33, 15.86], [5.98, 1.73, 15.75], [5.95, 6.96, 15.84], [4.47, 4.34, 15.73], [2.95, 1.71, 15.72], [11.98, 6.96, 15.82], [10.49, 4.32, 15.82], [8.98, 1.73, 15.86], [7.46, 6.08, 16.46], [5.95, 3.46, 16.43], [4.46, 0.87, 16.38], [4.45, 6.07, 16.44], [2.97, 3.45, 16.39], [1.47, 0.86, 16.44], [10.46, 6.08, 16.42], [8.97, 3.48, 16.48], [7.47, 0.86, 16.45], [4.46, 0.86, 18.28], [7.46, 6.07, 18.35], [5.96, 3.47, 18.34], [1.46, 0.87, 18.31], [4.45, 6.08, 18.32], [2.96, 3.46, 18.28], [7.48, 0.86, 18.33], [10.46, 6.08, 18.3], [8.96, 3.48, 18.36], [7.46, 7.82, 18.94], [5.94, 5.21, 19.0], [4.46, 2.6, 18.94], [4.46, 7.83, 18.95], [2.94, 5.2, 18.9], [1.45, 2.61, 18.94], [10.46, 7.82, 18.9], [8.98, 5.22, 19.0], [7.46, 2.58, 19.01], [8.56, 4.79, 12.12]]}, "run_times": ["search for forms and paths on the learned potential PET-MAD (145 atoms): 3,731 s on 16 vCPUs (Intel Xeon).", "r²SCAN relaxations of forms, paths and saddles in the DFT code, 24 runs (82 to 145 atoms): 152 to 2,576 s each on 8 vCPUs (AMD EPYC, AMD EPYC 9755, Intel Xeon).", "search for forms and paths on the learned potential PET-MAD, 14 runs (82 to 145 atoms): 31 to 736 s each on 8 vCPUs (AMD EPYC, Intel Xeon).", "r²SCAN single point, with a search for lower electronic states, in the DFT code, 11 runs (144 to 145 atoms): 289 to 767 s each on 16 vCPUs (AMD EPYC, Intel Xeon, Intel Xeon 6975P-C, Intel Xeon Platinum 8488C).", "PBEsol stresses of the perfect crystal, for its lattice, in the DFT code (3 atoms): 20 s on 16 vCPUs (AMD EPYC).", "PBEsol single point, with a search for lower electronic states, in the DFT code, 4 runs (145 to 433 atoms): 19 to 38 s each on one H100.", "RPBE stresses of the perfect crystal, for its lattice, in the DFT code (3 atoms): 19 s on 16 vCPUs (AMD EPYC).", "RPBE single point, with a search for lower electronic states, in the DFT code, 4 runs (145 to 433 atoms): 21 to 40 s each on one H100.", "PBEsol single point, with a search for lower electronic states, in the DFT code (144 atoms): 240 s on 16 vCPUs (AMD EPYC).", "RPBE single point, with a search for lower electronic states, in the DFT code (144 atoms): 173 s on 16 vCPUs (AMD EPYC).", "r²SCAN single point, with a search for lower electronic states, in the DFT code, 4 runs (81 to 82 atoms): 311 to 457 s each on 8 vCPUs (AMD EPYC, AMD EPYC 9755, Intel Xeon).", "PBEsol single point, with a search for lower electronic states, in the DFT code, 4 runs (81 to 82 atoms): 178 to 336 s each on 8 vCPUs (AMD EPYC, AMD EPYC 9755, Intel Xeon).", "RPBE single point, with a search for lower electronic states, in the DFT code, 4 runs (81 to 82 atoms): 181 to 204 s each on 8 vCPUs (AMD EPYC, Intel Xeon).", "r²SCAN relaxation (82 atoms): 78 s on 8 vCPUs (AMD EPYC).", "rev-vdW-DF2 stresses of the perfect crystal, for its lattice, in the DFT code (3 atoms): 36 s on 16 vCPUs (Intel Xeon).", "rev-vdW-DF2 single point, with a search for lower electronic states, in the DFT code, 2 runs (81 to 82 atoms): 142 to 155 s each on 8 vCPUs (AMD EPYC).", "r²SCAN relaxation (433 atoms): 17 s on one H100.", "r²SCAN single point, with a search for lower electronic states, in the DFT code, 2 runs (432 to 433 atoms): 56 to 74 s each on one H100.", "rev-vdW-DF2 single point, with a search for lower electronic states, in the DFT code, 2 runs (432 to 433 atoms): 31 to 55 s each on one H100."]}